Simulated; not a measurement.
{"formula": "Ba3Rh2WO9", "space_group": "P6_3/mmc", "property": "effective masses", "method": {"name": "r²SCAN without spin–orbit coupling or phonons, as the bare bands' conductivity masses, averaged over each edge's carriers at 300 K", "program": "The DFT code and BoltzTraP2 26.3.1"}, "notes": ["A carrier's mass is the harmonic mean over directions.", "The distance to the next band is the least at one k-point, among the states within 0.1 eV of the edge.", "Spin–orbit coupling on its heavy atoms can change the masses markedly.", "The remaining notes are on the crystal's structure and ground state.", "In our tests on compounds of Rh, Ir, Pd, Pt or Au with oxygen or a halogen, the gap in r²SCAN was typically 30 to 50% narrower than HSE06's, which may itself be too wide."], "caution": "Some of these results are doubtful; see the notes after them.", "structure": {"cell": {"a": 5.728, "c": 14.348}, "sites": [["Ba", "2b", 0, 0, 0.25], ["Ba", "4f", "1/3", "2/3", 0.0986], ["Rh", "4f", "1/3", "2/3", 0.6563], ["W", "2a", 0, 0, 0], ["O", "6h", 0.5152, 0.0304, 0.25], ["O", "12k", 0.1586, 0.3172, 0.5766]], "relaxed_in": "r²SCAN", "starting_structure": "a guess, made by putting other elements into another crystal's structure, and relaxing or resizing it with learned potentials"}, "values": {"electron_mass_mₑ": 2.2, "electron_masses_by_direction_mₑ": {"in the ab plane": 3.8, "along c": 1.2}, "electron_density_of_states_mass_mₑ": 5.8, "effective_density_of_conduction_states_at_300_K_per_cm3": 3.5e+20, "conduction_bottom_at": "M", "distance_to_the_next_conduction_band_eV": 0.0, "hole_mass_mₑ": 3.4, "hole_masses_by_direction_mₑ": {"in the ab plane": 4.2, "along c": 2.4}, "hole_density_of_states_mass_mₑ": 6.6, "effective_density_of_valence_states_at_300_K_per_cm3": 4.2e+20, "valence_top_at": "M", "distance_to_the_next_valence_band_eV": 0.0}, "ground_state": {"method": "r²SCAN", "program": "dft", "energy_above_hull_meV_per_atom": 0, "magnetic_order": "none"}, "notes_on_the_results": {"notes": ["The gap of these bands, 1.83 eV, is well under HSE06's with spin–orbit coupling, 3.10, but HSE06 can overstate the gaps of such compounds, so either may be the nearer."], "on_the_method": {"known_error": "We have no test on bands as narrow as its holes', whose masses depend strongly on the functional, and whose real carriers often hop as small polarons."}}, "run_times": {"this_property": ["r²SCAN single point with band energies, 6 runs (30 atoms, 32 k-points): from 11 s (bands at 16 k-points) to 61 s (bands at 320 k-points) on 16 vCPUs (AMD EPYC), summing to 3.5 min.", "BoltzTraP2, band interpolation and Boltzmann transport (30 atoms, 13 bands, 375 irreducible k-points): 12 s on 4 vCPUs (AMD EPYC).", "Together these used 57 vCPU-minutes."]}}